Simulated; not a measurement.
{"what": "One Ar atom of 15 eV hits bare Si(100), with buckled dimers (p(2×2)), after adding 13.5 F per nm², along the normal, as an ion from a plasma would", "aimed_at": "a point 0.1 Å from the highest atom, which is F", "series": "Other records change one of the energy, the projectile, the angle, the aim and the surface.", "method": "Born–Oppenheimer dynamics on r²SCAN forces from plane-wave PAW DFT in VASP, at a cutoff of 400 eV, with the PAW files Si_GW, H_GW, F_GW_new and Ar_GW, the Γ point, Gaussian smearing of 0.08 eV and no dipole correction. Our script moved the atoms by velocity Verlet, with a varying time step. The slab was relaxed in r²SCAN, to forces of 0.04 eV/Å, and starts at rest, with no thermal or zero-point motion. The Ar arrives as a neutral atom with 15 eV far from the surface, and stands for an ion that has been neutralised on its way in. The atoms at the slab's back are on weak springs, with friction and a mass of at least 16 daltons, so that they take up the shock as a deep solid would. Atoms over 6.1 Å to the side of the first contact have a weaker friction, which takes up what would have spread sideways, unless the projectile has touched them or they're off their sites. Spin-polarised states are tried as atoms come loose. They're also tried every 70 steps while a bond is broken. If a trial's state is lower, and the atom or group that gains the moment is loose, that gets the difference back as motion, having been pulled back by too high a state. Otherwise the difference is lost. Whatever comes clear of the slab is taken out of the cell, and its energy is corrected for the rest of its way by calculating it and the slab apart. The run ends 60 fs after the last atom had 1 eV or was on its way out, or at a limit of time or steps. It goes on for up to 510 fs after the hardest collision while a halogen, or a projectile heavier than He, is driven in and most of the energy is potential, since it may then rebound. If a bond has changed, an atom other than H is over 2 Å from its place, or the slab has gained or lost an atom, it's then relaxed with its back held, which is a sudden quench.", "surface": "The slab was cut from the bulk crystal, with 7 atomic layers and an H-capped back. The lowest 2 layers and their H are held. The p(2×2) buckling stands in for the real face's closely related c(4×2). The modified layer is the lowest of 15,369 structures that a search on learned potentials tried, of which r²SCAN+rVV10 in our DFT code relaxed and ranked the best. It needn't be the form that a plasma leaves. For this impact it was repeated sideways, to 2 times the area. The cell is Si₁₁₂F₃₂H₃₂, over 236 Å², and 10.9 Å thick. Here only 64 atoms count as its back, and the rest are free. Before the impact, as judged by distance, 32 of the cell's 32 F atoms are already bonded to the host (as 4 SiF, 8 SiF₂ and 4 SiF₃).", "known_errors": "This is one trajectory, and no yield or mean. The first collision changes smoothly with the aim and the energy, but what leaves and what damage stays can change wholly with a shift of a few tenths of an Å, as a real surface's vibrations would bring. The surface is undamaged, where one under a plasma is soon disordered. The electrons stay in their ground state, so an ion's neutralisation energy and any heating of the electrons are left out. Along the part of its path that lies no more than 1 Å outside the slab, Lindhard and Scharff's formula puts the projectile's loss to them at 0.2 eV (1% of its energy), which is only a rough guide for so slow an atom. The usual cells' sizes and frictions were tested with the learned potential NEP89 and a ZBL repulsion, on 780 impacts of Ar at 25 to 75 eV on 13 surfaces, against cells of about 800 to 1,500 atoms, which for the amorphous ones were wider but no deeper. The projectile's fate was the same in 97%, and the energy that it kept differed by a mean 0.4% of the impact's. Where either cell lost an atom off its top, both lost as many in about 70%. The counts of broken bonds differed by 28% of their mean. This sort of impact hasn't been checked against measurements.", "doubts": ["Some of these results are doubtful; see the notes after them."], "depths": "Depths count down from the host's top, which is the highest atom of its own elements in the slab at rest, outside any loose molecule, and are negative above that. Bonds are judged by distance.", "first_atoms_near_the_line_of_flight_in_r²SCAN": [{"atom": "F", "depth_Å": -0.98, "off_the_line_by_Å": 0.1, "bonded_to": "1 Si", "its_shortest_bond_Å": 1.6, "Bader_charge_e": -0.84}, {"atom": "Si", "depth_Å": 0.19, "off_the_line_by_Å": 1.01, "bonded_to": "3 Si and 1 F", "its_shortest_bond_Å": 1.6, "Bader_charge_e": 0.87}, {"atom": "Si", "depth_Å": 2.35, "off_the_line_by_Å": 1.19, "bonded_to": "4 Si", "its_shortest_bond_Å": 2.33}, {"atom": "Si", "depth_Å": 3.59, "off_the_line_by_Å": 0.86, "bonded_to": "4 Si", "its_shortest_bond_Å": 2.33}], "outcome_in_r²SCAN": "The Ar is reflected, and keeps 0.59 eV (3.9% of its energy). Nothing else leaves within 534 fs. Once relaxed, atoms of the slab that have moved by over 1 Å: 1 F (it began 1.0 Å above the host's top). The furthest move is 8.44 Å. Bonds between its remaining atoms that are broken: 1 Si–F. New ones: 1 Si–F (1.84 Å).", "the_trajectory_in_r²SCAN": {"fs": 534, "steps": 208, "the_projectile's_greatest_depth_Å": -0.81, "its_closest_approaches_Å": {"F": 1.69, "Si": 2.63}, "what_came_clear": [{"what": "Ar", "through": "the top", "clear_after_fs": 330, "kinetic_energy_far_away_eV": 0.59, "degrees_from_the_normal": 5, "turned_by_degrees": 175, "cost_of_the_rest_of_its_way_when_taken_out_eV": 0.03}], "greatest_kinetic_energy_of_one_of_the_slab's_atoms_eV": {"Si": {"in_the_trajectory": 1.52, "from_a_head-on_collision_of_two_free_atoms": 14.54}, "F": {"in_the_trajectory": 9.78, "from_a_head-on_collision_of_two_free_atoms": 13.11}}, "where_the_energy_is_at_the_end_eV": {"the_motion_of_all_that_left": 0.59, "the_motion_of_all_that_stayed": 2.19, "potential_energy": 5.91, "taken_up_by_friction": 6.66, "lost_by_the_total's_error": -0.34}, "some_steps": {"columns": ["fs", "the projectile's depth, Å", "its kinetic energy, eV", "its nearest atom, Å", "the slab's kinetic energy, eV", "the potential energy, eV"], "rows": [[1.3, -4.21, 15.01, "F 3.24", 0.0, -0.01], [8.9, -3.56, 14.87, "F 2.59", 0.0, 0.14], [16.7, -2.92, 12.99, "F 1.98", 0.12, 1.88], [23.9, -2.42, 6.22, "F 1.69", 2.92, 5.89], [27.8, -2.24, 2.99, "F 1.77", 6.81, 5.2], [55.4, -1.64, 0.69, "Si 2.70", 9.66, 4.64], [96.7, -1.06, 0.26, "Si 2.66", 5.73, 8.99], [138.0, -0.82, 0.32, "Si 2.69", 4.07, 9.96], [180.0, -0.92, 0.19, "F 2.34", 4.17, 9.13], [222.0, -1.49, 0.55, "F 3.00", 3.5, 8.94], [294.0, -2.74, 0.64, "Si 3.57", 3.93, 7.34], [330.0, -3.36, 0.61, "F 4.12", 3.57, 7.02], [372.0, null, null, null, 3.32, 6.53], [498.0, null, null, null, 2.48, 5.98]]}}, "the_hardest_collision": {"about": "The step with the greatest force on the projectile, before anything had left. Its potential energy counts from the slab at rest and the projectile far away, and is a single point in each method on r²SCAN's structures. ", "fs": 23.9, "depth_Å": -2.42, "nearest_atom": "F", "distance_Å": 1.69, "r²SCAN_force_eV_per_Å": 19.5, "the_projectile's_kinetic_energy_eV": 6.22, "potential_energy_eV": {"r²SCAN": 5.89, "r²SCAN+rVV10": 5.8, "PBEsol": 5.58, "RPBE": 6.2}, "the_methods'_spread": "0.62 eV, which is 4% of the impact's energy"}, "afterwards": {"about": "The slab was relaxed in r²SCAN to forces of 0.06 eV/Å, which can leave a few tenths of an eV of strain. The lasting energy is that of this slab, and of each atom or group that was taken out, relaxed and at rest, over the untouched slab's and the free projectile's. The other methods' are single points on r²SCAN's structures. One k-point couples the damage to its periodic images, so each method's value includes +0.03 eV, by which a shifted 2×2 mesh changes r²SCAN's on the same structures.", "lasting_energy_eV (negative is downhill)": {"r²SCAN": 3.63, "r²SCAN+rVV10": 3.58, "PBEsol": 3.23, "RPBE": 3.64}, "methods_on_its_sign": "they agree", "starting_places_with_no_like_atom_within_1_Å": "1 F", "the_furthest_moves_of_over_1_Å": ["F from -0.09 -0.03 0.98 to -4.85 -0.54 -5.98"]}, "tests": [{"test": "The whole impact again in PBEsol, on the slab relaxed in that at the same lattice", "outcome": "The Ar is reflected, and keeps 0.74 eV (4.9% of its energy). Nothing else leaves within 535 fs. Once relaxed, atoms of the slab that have moved by over 1 Å: 1 F (it began 0.9 Å above the host's top). The furthest move is 6.84 Å. Bonds between its remaining atoms that are broken: 1 Si–F and 1 Si–Si. New ones: 2 Si–F (1.78 to 1.79 Å).", "the_projectile's_greatest_depth_Å": -0.65, "the_fastest_recoil_eV": 10.06}, {"test": "The whole impact again in RPBE, on the slab relaxed in that at the same lattice", "outcome": "The Ar is reflected, and keeps 1.12 eV (7.5% of its energy). Nothing else leaves within 537 fs. Once relaxed, atoms of the slab that have moved by over 1 Å: 1 F (it began 1.0 Å above the host's top). The furthest move is 6.97 Å. Bonds between its remaining atoms that are broken: 1 Si–F and 1 Si–Si. New ones: 2 Si–F (1.79 to 1.80 Å).", "the_projectile's_greatest_depth_Å": -0.92, "the_fastest_recoil_eV": 9.51}], "starting_structure": {"about": "36 atoms at and beneath the first contact, relaxed in r²SCAN. All places are in Cartesian Å, with x and y from the aim, and z from the host's top. The line of flight crosses x = y = 0 at z = 0.95.", "cell": [[10.872, 10.872, 0.0], [-10.872, 10.872, 0.0], [0.0, 0.0, 24.9]], "r²SCAN_gap_on_these_k-points_eV": 1.62, "atoms": ["F -0.09 -0.03 0.98", "F -3.01 -2.31 0.95", "F 2.88 2.87 0.78", "F 3.15 -0.63 0.70", "F 0.73 4.20 0.59", "F 0.62 -3.53 0.53", "F -4.97 2.04 0.50", "F -1.89 4.01 0.39", "F 3.74 -3.18 0.37", "F -5.09 -1.05 0.35", "F 5.78 -1.05 0.35", "Si 1.49 2.94 0.00", "Si 0.55 0.85 -0.19", "Si -3.69 -1.52 -0.23", "F -2.87 -0.18 -0.53", "Si 2.64 -0.28 -0.78", "F -0.92 -2.01 -0.81", "Si -2.44 4.84 -0.85", "Si 0.21 -3.15 -0.96", "F 4.55 3.63 -1.01", "Si -5.32 2.36 -1.02", "Si 4.38 0.67 -2.12", "Si -0.91 -4.82 -2.14", "Si 1.87 -2.02 -2.16", "Si -3.61 3.38 -2.23", "Si -4.09 -2.52 -2.29", "Si -0.28 1.16 -2.35", "Si 1.41 2.91 -2.37", "Si -2.17 2.04 -3.48", "Si -2.28 -3.44 -3.51", "Si 3.27 -3.35 -3.51", "Si 0.45 4.71 -3.52", "Si 0.55 -0.66 -3.59", "Si 3.17 2.01 -3.61", "Si -0.92 -2.01 -4.83", "Si 1.87 0.65 -5.00"]}, "notes_on_the_results": {"doubts": ["The total energy rose by up to 0.34 eV (2% of the impact's energy)."]}, "run_times": ["r²SCAN relaxation in VASP (176 atoms): 3,871 s on 32 vCPUs (AMD EPYC).", "single points of a free atom or molecule in VASP, in several spin states (r²SCAN) (1 atoms): 32 s on 16 vCPUs (AMD EPYC).", "a leg of a r²SCAN trajectory in VASP, 3 runs (177 atoms): 6,264 to 7,396 s each on 32 vCPUs (AMD EPYC, Intel Xeon).", "single points in VASP (r²SCAN, r²SCAN+rVV10, PBEsol, RPBE), 3 runs (176 to 177 atoms): 404 to 600 s each on 32 vCPUs (AMD EPYC).", "single points of a free atom or molecule in VASP, in several spin states (r²SCAN, r²SCAN+rVV10, PBEsol, RPBE) (1 atoms): 54 s on 16 vCPUs (AMD EPYC).", "r²SCAN relaxation in VASP, after an impact (176 atoms): 6,037 s on 32 vCPUs (AMD EPYC).", "single point in VASP (r²SCAN), 2 runs (176 atoms): 701 to 740 s each on 32 vCPUs (AMD EPYC).", "r²SCAN single point in VASP, with Bader's charges by critic2 (176 atoms): 1,008 s on 32 vCPUs (AMD EPYC).", "PBEsol relaxation in VASP (176 atoms): 1,102 s on 32 vCPUs (AMD EPYC).", "single points of a free atom or molecule in VASP, in several spin states (PBEsol) (1 atoms): 13 s on 16 vCPUs (AMD EPYC).", "a leg of a PBEsol trajectory in VASP, 2 runs (177 atoms): 2,879 to 7,287 s each on 32 vCPUs (Intel Xeon).", "PBEsol relaxation in VASP, after an impact (176 atoms): 1,002 s on 32 vCPUs (Intel Xeon).", "RPBE relaxation in VASP (176 atoms): 1,746 s on 32 vCPUs (AMD EPYC).", "single points of a free atom or molecule in VASP, in several spin states (RPBE) (1 atoms): 24 s on 16 vCPUs (AMD EPYC).", "a leg of a RPBE trajectory in VASP, 2 runs (177 atoms): 5,054 to 7,262 s each on 32 vCPUs (AMD EPYC).", "RPBE relaxation in VASP, after an impact (176 atoms): 1,357 s on 32 vCPUs (AMD EPYC)."]}